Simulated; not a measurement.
{"material": "I222 Ag₂BaSnSe₄(010) on P6₃/mmc CaIn₂P₂(0001)", "family": "junctions of semiconductors and insulators", "design": {"substrate": "CaIn2P2", "film": "Ag2BaSnSe4", "fit": 1}, "method": "One abrupt interface between two stoichiometric slabs in vacuum, at 0 K, with the film strained to the substrate. Indices are on the axes of each space group's standard setting. Each crystal was relaxed beforehand in r²SCAN+rVV10 in VASP. The learned potential PET-MAD ranked its faces and endings, and with D3 chose the arrangement, and but for magnetic metals and some other magnets set the film's thinning and inner displacements and each slab's far face, which DFT holds as they are. r²SCAN+rVV10 in our DFT code (PAW, 480 eV, dipole correction) relaxed up to 6 Å on each side of the interface, and the same atoms of each slab alone, for up to three pairs of endings. The values are those of the pair with the highest work of separation less the cost of its two cuts, which is the potential's less what the bare slabs gain in DFT. Band edges are those of the unstrained bulk crystals in HSE06, plus any spin–orbit shift from r²SCAN in VASP, lined up by the atoms' potentials in each slab's middle, and followed to the interface along any field there.", "check_against_measurements": {"summary": "The valence offsets were compared with published measurements on 103 pairs, whatever face was measured, and the conduction offsets on 40, many of them derived from measured gaps. They were 0.91 and 0.93 eV off (root mean square). Half of the valence offsets were within 0.38 eV, but 19 missed by over 1 eV, and the worst by 3.9 eV. Sorted afterwards, those with a face that is said to be made neutral by a partly filled plane, or with a warning of a field, did no better than predicting no change, and those with a gap of over 6 eV were about 1.2 eV off. The work and the dipole are unchecked. About a fifth of the library was added after this comparison: most of its magnets, ordered alloys and semimetals, every crystal of over 24 atoms, and those with Pr, Nd or a noble gas.", "properties": {"valence offset": {"bar": "missed, with a mean error in a change of 0.92 eV, against a bar of 0.35 and 1.76 for predicting no change", "least_change_taken_as_resolved": "0.95 eV"}, "conduction offset": {"bar": "missed, with a mean error in a change of 0.70 eV, against a bar of 0.35 and 1.42 for predicting no change", "least_change_taken_as_resolved": "0.95 eV"}}}, "warnings": ["Nothing tests how far the two crystals would react in time, or whether this interface could be grown. Other faces, endings or oxygen contents can give very different values."], "caution": "Some of these results are doubtful; see the notes after them.", "substrate": {"formula": "CaIn2P2", "space_group": "P6_3/mmc", "lattice_lengths_A": [4.036, 4.036, 17.422], "face": "(0001)", "cells_in_the_ending": 1, "outer_planes_before_relaxing": "In, P at 1.2 Å, Ca at 3.0 Å", "on_the_relaxed_bare_face": "each element's outermost atom lies at a depth of 0.0 Å for In, 1.6 Å for P and 3.5 Å for Ca", "hse06_gap_eV": 1.14, "r2scan_rvv10_gap_without_spin_orbit_coupling_eV": 0.86, "spin_orbit_coupling_included": true, "bare_ionisation_energy_eV": 4.48, "bare_electron_affinity_eV": 3.34}, "film": {"formula": "Ag2BaSnSe4", "space_group": "I222", "lattice_lengths_A": [7.139, 7.479, 8.349], "face": "(010)", "cells_in_the_ending": 1, "outer_planes_before_relaxing": "Se₂, Ag₂BaSn at 1.5 Å, Se₂ at 3.0 Å", "on_the_relaxed_bare_face": "each element's outermost atom lies at a depth of 0.0 Å for Se, 1.4 Å for Sn, 1.6 Å for Ag and 1.7 Å for Ba", "note": "The lattice lengths are the unstrained crystal's, and the bare levels the strained film's.", "hse06_gap_eV": 0.87, "r2scan_rvv10_gap_without_spin_orbit_coupling_eV": 0.39, "spin_orbit_coupling_included": true, "bare_ionisation_energy_eV": 5.11, "bare_electron_affinity_eV": 4.23}, "fit": "1 cell of Ag₂BaSnSe₄(010) on 4 of CaIn₂P₂(0001), with [100] along [1-100], in 56.4 Å² and 108 atoms; the film is strained by −2.1% and −3.3% in the plane and +3.4% along its normal", "values": {"valence_offset_eV": 0.23, "conduction_offset_eV": -0.04, "work_of_separation_J_per_m2": 1.12, "shortest_distance_across_A": 2.51, "interface_dipole_eV": 0.86, "alignment": "between types I and II, as the two conduction edges are nearly level"}, "standard_errors": {}, "definitions": {"valence_offset_eV": "The film's valence edge less the substrate's.", "conduction_offset_eV": "The film's conduction edge less the substrate's.", "work_of_separation_J_per_m2": "The energy to part the interface into two relaxed slabs, with the film still strained.", "shortest_distance_across_A": "The shortest distance between an atom of the substrate and one of the film.", "interface_dipole_eV": "How far joining raises the film's levels against the substrate's, from where a common vacuum level puts them."}, "search": ["the learned potential PET-MAD, with D3's dispersion, relaxed 32 placings, and has a work of separation of 1.15 J/m² for this one", "CaIn₂P₂ ends, before relaxing and in one cell of its face, in In, P at 1.2 Å, Ca at 3.0 Å", "Ag₂BaSnSe₄ ends, before relaxing and in one cell of its face, in Se₂, Ag₂BaSn at 1.5 Å, Se₂ at 3.0 Å", "Ag₂BaSnSe₄ is chiral, and the search may have laid it in either hand"], "other_endings": [], "bonding": "shortest distance across 2.51 Å (Se–In, the film's atom first); contacts within 1.17 times their covalent radii and 0.7 Å of both atoms' shortest: Se–In 3.5 per nm² at 2.51–2.55 Å, Ag–In 3.5 per nm² at 2.78–2.96 Å, Sn–In 1.8 per nm² at 3.26 Å", "structure": {"cell_A": [[0.0, 6.99, 0.0], [-8.071, 0.0, 0.0], [0.0, 0.0, 61.44]], "symbols": "In P Ca P In In P Ca P In In P Ca P In In P Ca P In In P Ca P In In P Ca P In In P Ca P In In P Ca P In In P Ca P In In P Ca P In In P Ca P In In P Ca P In Se Se Ag Ag Ba Sn Se Se Se Se Ag Ag Ba Sn Se Se Se Se Ag Ag Ba Sn Se Se Se Se Ag Ag Ba Sn Se Se Se Se Ag Ag Ba Sn Se Se Se Se Ag Ag Ba Sn Se Se", "substrate_atoms": 60, "positions_from_the_learned_potential_A": [[-2.02, 1.16, 6.93], [-4.03, 2.33, 8.19], [-4.03, 0.0, 9.92], [-2.02, 1.16, 11.74], [-4.04, 2.33, 12.91], [-4.04, 2.33, 15.69], [-2.02, 1.16, 16.87], [-4.04, -0.0, 18.66], [-4.04, 2.33, 20.45], [-2.02, 1.16, 21.62], [-2.02, 1.16, 24.4], [-4.04, 2.33, 25.58], [-4.05, 0.01, 27.38], [-1.96, 1.2, 29.21], [-4.1, 2.34, 30.04], [-4.04, 4.66, 6.93], [-6.05, 5.83, 8.19], [-6.05, 3.5, 9.92], [-4.04, 4.66, 11.74], [-6.05, 5.82, 12.91], [-6.05, 5.82, 15.69], [-4.04, 4.66, 16.87], [-6.05, 3.49, 18.66], [-6.05, 5.82, 20.45], [-4.04, 4.66, 21.62], [-4.04, 4.66, 24.4], [-6.05, 5.82, 25.58], [-6.08, 3.49, 27.4], [-4.07, 4.73, 29.08], [-6.04, 5.82, 30.58], [-6.05, 1.16, 6.93], [-8.07, 2.33, 8.19], [-8.07, 0.0, 9.92], [-6.05, 1.16, 11.74], [0.0, 2.33, 12.91], [0.0, 2.33, 15.69], [-6.05, 1.16, 16.87], [0.0, 0.0, 18.66], [0.0, 2.33, 20.45], [-6.05, 1.16, 21.62], [-6.05, 1.16, 24.4], [0.0, 2.33, 25.58], [-8.06, 6.97, 27.41], [-6.11, 1.1, 29.13], [-7.98, 2.32, 30.62], [-0.0, 4.66, 6.93], [-2.02, 5.83, 8.19], [-2.02, 3.5, 9.92], [0.0, 4.66, 11.74], [-2.02, 5.82, 12.91], [-2.02, 5.82, 15.69], [0.0, 4.66, 16.87], [-2.02, 3.49, 18.66], [-2.02, 5.82, 20.45], [0.0, 4.66, 21.62], [0.0, 4.66, 24.4], [-2.02, 5.82, 25.58], [-1.98, 3.5, 27.41], [-7.99, 4.61, 29.18], [-1.98, 5.79, 30.18], [-3.48, 6.68, 54.51], [-0.32, 3.9, 54.51], [-0.44, 1.95, 52.91], [-3.35, 1.64, 52.91], [-5.93, 5.28, 52.8], [-1.9, 5.29, 53.1], [-3.28, 3.77, 51.54], [-0.51, 6.8, 51.54], [-7.37, 3.25, 50.55], [-4.49, 0.33, 50.55], [-4.45, 5.28, 49.05], [-7.4, 5.3, 49.05], [-1.89, 1.79, 49.06], [-5.93, 1.79, 49.07], [-7.36, 0.36, 47.54], [-4.5, 3.23, 47.54], [-3.32, 6.75, 46.71], [-0.46, 3.83, 46.71], [-0.42, 1.79, 45.19], [-3.36, 1.8, 45.19], [-5.93, 5.29, 45.2], [-1.89, 5.29, 45.2], [-3.32, 3.86, 43.68], [-0.46, 6.72, 43.68], [-7.36, 3.25, 42.84], [-4.5, 0.34, 42.84], [-4.45, 5.28, 41.32], [-7.4, 5.3, 41.32], [-1.89, 1.79, 41.33], [-5.93, 1.79, 41.34], [-7.36, 0.36, 39.81], [-4.5, 3.23, 39.81], [-3.32, 6.75, 38.98], [-0.46, 3.83, 38.98], [-0.31, 1.94, 37.29], [-3.44, 1.73, 37.38], [-5.94, 5.27, 37.43], [-1.89, 5.29, 37.46], [-3.37, 3.85, 36.0], [-0.41, 6.75, 36.0], [-7.33, 3.42, 34.97], [-4.69, 0.3, 35.15], [-4.55, 5.62, 33.08], [-7.31, 5.47, 33.14], [-1.94, 1.79, 33.87], [-6.4, 1.44, 33.5], [-1.87, 5.65, 32.69], [-4.53, 2.97, 32.47]], "relaxed_positions_A": [[-2.02, 1.16, 6.93], [-4.03, 2.33, 8.19], [-4.03, 0.0, 9.92], [-2.02, 1.16, 11.74], [-4.04, 2.33, 12.91], [-4.04, 2.33, 15.69], [-2.02, 1.16, 16.87], [-4.04, 0.0, 18.66], [-4.04, 2.33, 20.45], [-2.02, 1.16, 21.62], [-2.02, 1.16, 24.4], [-4.04, 2.33, 25.58], [-4.02, -0.0, 27.34], [-1.91, 1.19, 29.28], [-4.06, 2.35, 30.05], [-4.04, 4.66, 6.93], [-6.05, 5.83, 8.19], [-6.05, 3.5, 9.92], [-4.04, 4.66, 11.74], [-6.05, 5.82, 12.91], [-6.05, 5.82, 15.69], [-4.04, 4.66, 16.87], [-6.05, 3.49, 18.66], [-6.05, 5.82, 20.45], [-4.04, 4.66, 21.62], [-4.04, 4.66, 24.4], [-6.05, 5.82, 25.58], [-6.06, 3.5, 27.36], [-4.05, 4.72, 29.04], [-6.0, 5.84, 30.59], [-6.05, 1.16, 6.93], [-8.07, 2.33, 8.19], [-8.07, 0.0, 9.92], [-6.05, 1.16, 11.74], [0.0, 2.33, 12.91], [0.0, 2.33, 15.69], [-6.05, 1.16, 16.87], [0.0, 0.0, 18.66], [0.0, 2.33, 20.45], [-6.05, 1.16, 21.62], [-6.05, 1.16, 24.4], [0.0, 2.33, 25.58], [-8.05, 6.97, 27.39], [-6.06, 1.1, 29.11], [-7.9, 2.27, 30.55], [-0.0, 4.66, 6.93], [-2.02, 5.83, 8.19], [-2.02, 3.5, 9.92], [0.0, 4.66, 11.74], [-2.02, 5.82, 12.91], [-2.02, 5.82, 15.69], [0.0, 4.66, 16.87], [-2.02, 3.49, 18.66], [-2.02, 5.82, 20.45], [0.0, 4.66, 21.62], [0.0, 4.66, 24.4], [-2.02, 5.82, 25.58], [-1.97, 3.49, 27.38], [-7.96, 4.59, 29.26], [-1.99, 5.75, 30.2], [-3.56, 6.66, 54.46], [-0.41, 3.89, 54.46], [-0.52, 1.94, 52.87], [-3.43, 1.62, 52.87], [-6.02, 5.27, 52.75], [-1.98, 5.28, 53.05], [-3.36, 3.76, 51.49], [-0.59, 6.79, 51.5], [-7.46, 3.24, 50.5], [-4.57, 0.32, 50.51], [-4.54, 5.27, 49.01], [-7.48, 5.28, 49.01], [-1.97, 1.78, 49.02], [-6.01, 1.78, 49.02], [-7.44, 0.35, 47.5], [-4.58, 3.21, 47.5], [-3.4, 6.73, 46.66], [-0.54, 3.82, 46.66], [-0.5, 1.77, 45.14], [-3.44, 1.79, 45.14], [-6.01, 5.27, 45.15], [-1.97, 5.27, 45.16], [-3.4, 3.84, 43.63], [-0.54, 6.71, 43.63], [-7.44, 3.24, 42.8], [-4.58, 0.32, 42.8], [-4.54, 5.27, 41.27], [-7.48, 5.28, 41.28], [-1.97, 1.78, 41.29], [-6.01, 1.78, 41.29], [-7.44, 0.35, 39.77], [-4.58, 3.21, 39.77], [-3.4, 6.73, 38.93], [-0.54, 3.82, 38.93], [-0.38, 1.92, 37.26], [-3.53, 1.75, 37.38], [-6.02, 5.23, 37.44], [-1.98, 5.27, 37.43], [-3.46, 3.86, 35.96], [-0.48, 6.73, 35.98], [-7.47, 3.45, 34.84], [-4.92, 0.4, 35.18], [-4.64, 5.85, 33.02], [-7.38, 5.67, 33.2], [-2.05, 1.73, 33.94], [-6.45, 1.57, 33.39], [-1.98, 5.61, 32.71], [-4.54, 3.04, 32.46]], "largest_force_eV_per_A": 0.045}, "notes_on_the_results": {"warnings": ["The slab of CaIn₂P₂ carries a field, by which its levels are put 0.17 eV lower at the interface than in its middle. The values are less sure for that.", "Alone, the slab of CaIn₂P₂ has states deep in its gap, as a face that isn't fully reconstructed does. Its bare levels, the dipole and the work may therefore be far from a real surface's, and so may the line-up where the crystals hardly bond.", "The slab of Ag₂BaSnSe₄ carries a field, by which its levels are put 0.12 eV higher at the interface than in its middle. The values are less sure for that.", "The joined cell has next to no gap in r²SCAN, so the offsets depend on how the states there are filled.", "The joined cell has rearranged, moving an atom of Se in Ag₂BaSnSe₄ by 3.2 Å, and another search could end elsewhere."]}, "run_times": ["structure search with the learned potential PET-MAD and D3 (108 atoms): 133 s on 16 vCPUs (AMD EPYC).", "r²SCAN+rVV10 potentials and edges of a bulk crystal in our DFT code, 2 runs (8 to 10 atoms): 8 to 14 s each on 16 vCPUs (AMD EPYC, Intel Xeon).", "HSE06 band edges of a bulk crystal in our DFT code, 2 runs (8 to 10 atoms): 13 to 16 s each on 16 vCPUs (AMD EPYC, Intel Xeon).", "r²SCAN+rVV10 relaxation of a slab in our DFT code, 3 runs (48 to 108 atoms): 36 to 198 s each on 16 vCPUs (AMD EPYC).", "r²SCAN+rVV10 single point of a slab in our DFT code, 3 runs (48 to 108 atoms): 47 to 607 s each on 16 vCPUs (AMD EPYC)."]}